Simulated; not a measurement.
{"formula": "Y3Mn2Ru4", "space_group": "P-1", "property": "orbital make-up of the electronic states", "method": {"name": "r²SCAN, with Löwdin's projections of the states", "program": "our DFT code", "known_error": "In our tests on 61 crystals, our DFT code and VASP agreed within 0.05 eV on a centre and 1 point on a share nine times in ten, but another choice of orbitals often changes a share by 10 to 60% of itself, and typically moves a centre by 0.1 eV, or by 0.3 for an early metal's d and 0.7 for a metal's p."}, "notes": ["Our DFT code projects the states on free atoms' orbitals, made orthogonal by Löwdin's method, and our own script averages over energy, so counts and shares are approximate.", "A shell's centre is the mean energy of the middle 80% of its filled states, over all its element's atoms, and its marks are the means around their 10% and 90% points. Its count includes its share of the bonds, so a formally empty shell has one too.", "Energies are from the Fermi level, and states are counted down to −12 eV, or −17 for Y 4d. A shell may have gaps between its marks, so its centre is a mean and needn't be a level. Weight in a distant band can pull a mark far out, and the centre too.", "Densities of states are of both spins, and are converged to about 5%, except beside narrow peaks and in dips. Those at the Fermi level are averaged over about 0.1 eV, so beside a steep edge they take in its tail.", "The rest of the states lies in shells that aren't named, such as most elements' outer s, or in no orbital, as between the atoms. Most metals' empty p shells aren't projected on, so their neighbours' counts and shares take in part of that weight.", "The d shell of Y is wide enough to take in part of the neighbours' states, so its weight in the filled states and at the Fermi level can be too high.", "The remaining notes are on the crystal's structure and ground state.", "r²SCAN can give a metal moments that are too large, or that the real one lacks, and can choose the wrong order."], "values": {"filled_shells": {"Y 4d": {"electrons_per_atom": 2.1, "centre_eV": -2.09, "lower_mark_eV": -4.0, "upper_mark_eV": -0.4}, "Mn 3d": {"electrons_per_atom": 5.5, "centre_eV": -2.9, "lower_mark_eV": -4.0, "upper_mark_eV": -0.9}, "Ru 4d": {"electrons_per_atom": 7.4, "centre_eV": -2.23, "lower_mark_eV": -4.0, "upper_mark_eV": -0.6}}, "states_at_the_fermi_level_per_eV_per_atom": 0.69, "mean_states_per_eV_per_atom_in_ranges_from_the_fermi_level": {"−1.5 to 0 eV": 1.09, "−0.3 to 0 eV": 0.87, "0 to 0.3 eV": 0.71, "0 to 1.5 eV": 0.81}, "shares_at_the_fermi_level_percent": {"Ru 4d": 50, "Y 4d": 23, "Mn 3d": 14, "the rest": 13}, "states_at_the_fermi_level_per_eV_per_atom_of_its_element": {"Y 4d": 0.47, "Mn 3d": 0.43, "Ru 4d": 0.77}}, "structure": {"cell": {"a": 5.302, "b": 5.286, "c": 13.176, "alpha": 89.09, "beta": 89.55, "gamma": 60.94}, "sites": [["Y", "2i", 0.1658, 0.1646, 0.4602], ["Y", "2i", 0.1651, 0.1655, 0.213], ["Y", "2i", 0.4916, 0.5018, 0.1302], ["Mn", "1a", 0, 0, 0], ["Mn", "1c", 0, 0.5, 0], ["Mn", "2i", 0.3323, 0.3374, 0.6657], ["Ru", "1d", 0.5, 0, 0], ["Ru", "1h", 0.5, 0.5, 0.5], ["Ru", "2i", 0.1671, 0.665, 0.3353], ["Ru", "2i", 0.1744, 0.1685, 0.8354], ["Ru", "2i", 0.3287, 0.8414, 0.6672]], "relaxed_in": "r²SCAN", "starting_structure": "a guess, made by putting other elements into another crystal's structure, and relaxing or resizing it with learned potentials"}, "ground_state": {"method": "r²SCAN", "program": "our DFT code", "energy_above_hull_meV_per_atom": 0, "magnetic_order": "ferrimagnetic"}, "notes_on_the_results": {"notes": ["Within 1.5 eV of the Fermi level the density of states, per eV and atom and averaged over about 0.1 eV, is highest (1.29) at the lower end of that range. Within 1.5 eV of the Fermi level it is lowest (0.69) at the Fermi level."]}, "run_times": {"this_property": ["Our DFT code, r²SCAN single point with density of states (18 atoms, 192 k-points, 980-point k-mesh for the density of states, spin-polarised): 4.0 min on 16 vCPUs (AMD EPYC)."]}}